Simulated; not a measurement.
{"film": "amorphous In–Ga–Zn oxide (In:Ga:Zn = 1:3:6)", "defect": "an added O₂ molecule", "series": "O₂ molecules in amorphous In–Ga–Zn oxide (In:Ga:Zn = 1:3:6), from site to site", "method": "Plane-wave PAW DFT in our DFT code, at the one k-point (¼, ¼, ¼) and at the film's own fixed lattice. r²SCAN found the structures, with the middle of a smooth cutoff at 330 eV in the searches and then at 540 eV. HSE06, DD-PBE0 and HISS are single points at those structures, at 510 eV. DD-PBE0 has 1/ε∞ = 0.288 of exact exchange, by the film's calculated ε∞, and HISS is a double range-separated hybrid. An even number of electrons was relaxed without spin, and then tested for a lower magnetic state in r²SCAN, but not in the hybrids. \"HSE06, relaxed\" is no single point, but has each structure converged again in HSE06. At each charge DFT relaxed starting structures about the site. Where a first round of those gave a form of the wanted sort, with an even number of electrons, a learned potential proposed more. The lowest form of that sort was taken, which needn't be the lowest in the cell. Where hops were searched, it then settled, step by step, into any lower minimum that it reaches with its charge kept, either over less than 0.2 eV or, if that minimum is no hop away, by a way no higher than its lowest hop. The film wasn't annealed about it. The two added O stay bonded: as a molecule at 0, a superoxide at −1 and a peroxide at −2. Unlike other even forms, the molecule was relaxed with spin, as a triplet, and has to keep at least 1.4 of its spin of 2 on its own atoms. Two separate added O may lie lower, and so may the charge −4, as two oxide ions. The first starts lay within about 3.5 Å of the chosen O, and were followed wherever they relaxed to. No dispersion correction was added, which would lower a molecule's energy in the film. Its turning and rattling are treated as harmonic vibrations, which is crude in a wide void. A hop moves the defect by over 1.5 Å, or changes which anions are bonded to each other. It keeps its charge all the way, and in r²SCAN has a barrier back of at least 0.15 eV. Ways on which the charge leaves for a band weren't aimed at, and don't count. A hop may only cross the void that it's in, and leaving that can take several times as much, so the lowest doesn't show how mobile it is. It starts beside its cell's widest void, so the barriers to leaving that are probably higher than those between narrower places. Only the triplet's moves to other voids were aimed at, and at most sites only to those in which the molecule has at least 1.6 of its spin. That shuts out narrow voids, and any where it shares its spin with the film's O. A way counts if it keeps 1.4 at every minimum, though it may have less at a saddle. Splitting, or bonding to the film's O as a singlet, may be easier. A hop's barrier is r²SCAN's highest saddle over the start, with no zero-point energy or correction for images. Where it has several, those within 0.1 eV of that one were tested too, and some lower ones, as where its prefactor is large. Its rate adds the waiting time over any of them that lengthens the wait by a quarter or more in some method. An untested one may still be the slowest. A rate is along that one way, and counts no time in any minimum but the start. A hop's end may fall further. A single hop may be undone, so these aren't the activation energies of diffusion. Climbing-image nudged elastic bands (NEBs) ran towards the likeliest neighbouring minima. A saddle was sought at each hump, and any that converged was relaxed down both sides, until saddles, or NEBs with no hump, joined the two ends, or a few rounds had run. The lowest hops found are given, with each sort of end in turn. Rates are from harmonic transition-state theory with quantum modes and no thermal expansion, times Skodje and Truhlar's tunnelling factor for a parabolic barrier. A prefactor is one saddle's rate divided by exp(−barrier/kT), so it includes the zero-point energy, which the barrier leaves out. Every method's rate has r²SCAN's prefactor, in which any other mode within 15 cm⁻¹ of zero counts as 15. The modes are the whole cell's, at the lower cutoff. Structures and charges are r²SCAN's. A way that was still unjoined after a few rounds of NEBs was dropped, unless those put it under every joined hop, in which case more were run. In, Ga and Zn count as bonded to O, F or N within 2.65, 2.35 and 2.5 Å, and to Cl within 0.35 more. Two anions are bonded within 2.1 Å, or 2.3 with Cl. A metal's count of O leaves out an added O₂. Its bond to O is broken or made if it passes that length by 0.15 Å on both sides.", "film's_making": "The film is modelled by 8 cubic, periodic and stoichiometric cells of 154 atoms, with no surface and no hydrogen of their own. A learned potential cooled each from a melt, at 10 K/ps from 1,900 to 700 K, at no pressure. r²SCAN relaxed the cells to zero pressure, though a cube keeps a shear stress of about 1 GPa, and aged them: it put a vacancy (neutral, and +2) or a proton at each O, or a hydride beside each metal atom, relaxed, undid that and relaxed again, and kept any form that was over 0.04 eV lower with no O–O or metal–metal bond. A wider search can still find lower ones. A sputtered or ALD film isn't made so, and its structure may differ.", "known_errors": "At 14 sites of seven such defects in two compositions, r²SCAN's search was repeated with about twice the starts and paths. Two, of F and Cl in an O's place, found lower starts and hadn't ended. Of the others' 14 lowest barriers, eight stayed within 0.05 eV, and six fell, by 3 to 23%, so a lower hop is often missed. Converged again in cells four times as large, in r²SCAN at the lower cutoff, 13 barriers moved by 0.06 eV (root mean square; 4% of their mean), and one of them by about 20%. Another, which moves 26 atoms, didn't converge there. At the same structures, 94 r²SCAN barriers, none of them O₂'s, differed in VASP by 0.05 eV (root mean square; 4% of their mean), and the oxide ion's by 9%. Against the RPA at the same structures, 131 barriers of F, Cl, N₂ and the oxide ion differed by 8% in r²SCAN, 4% in HSE06, 5% in DD-PBE0 and 14% in HISS (root mean squares, over their mean of 1.3 eV). These defects' prefactors weren't tested, and nor was the harmonic approximation.", "lab_check": "We know of no measured barrier or rate that is surely this defect's, so these values are unchecked.", "cell": {"atoms": "In7 Ga21 Zn42 O84", "side_Å": 12.43, "film's_density_g/cm³": 5.44}, "site": "cell 6, site 107, an O that was chosen beside its cell's widest void", "charges": [{"charge": "0", "start": {"it_is": "a triplet O₂ molecule", "bonds": ["O–O at 1.211 Å"], "its_anions": [{"atom": "O", "its_metals_(and_how_many_O_each_has)": "Zn at 2.32 Å (4 O)", "Bader_charge_e": -0.15, "spin": 0.81}, {"atom": "O", "its_metals_(and_how_many_O_each_has)": "none", "Bader_charge_e": -0.01, "spin": 0.96}]}, "other_charges'_lowest_forms,_with_electrons_at_the_conduction_edge": {"−1": {"away_Å": 1.4, "over_this_start,_with_that_move_but_no_barrier_eV": {"r²SCAN": -0.86, "HSE06": -1.17, "DD-PBE0": -1.65, "HISS": -1.71, "HSE06, relaxed": -1.19}}, "−2": {"away_Å": 1.0, "over_this_start,_with_that_move_but_no_barrier_eV": {"r²SCAN": -1.4, "HSE06": -1.89, "DD-PBE0": -2.8, "HISS": -2.83, "HSE06, relaxed": -1.93}}}, "search": "12 relaxations at neighbouring places, 16 NEBs and 13 saddles, some of which may be the same", "hops": [{"hop": "O₂ moves to another place", "its_move_Å": 5.69, "saddles_on_the_way": 2, "film's_change": {"furthest_move": "O by 6.65 Å", "move_over_0.5_Å": "14 O, 2 In, 2 Zn and 1 Ga", "bonds_broken": "3 In–O, 2 Ga–O and 7 Zn–O", "bonds_made": "3 In–O, 2 Ga–O and 4 Zn–O"}, "saddle": {"its_unstable_mode_moves_most": "O", "bonds": ["O–O at 1.254 Å"], "its_anions": [{"atom": "O", "its_metals_(and_how_many_O_each_has)": "In at 2.39 Å (4 O)", "Bader_charge_e": -0.15, "spin": 0.76}, {"atom": "O", "its_metals_(and_how_many_O_each_has)": "In at 2.45 Å (5 O), In at 2.65 Å (4 O)", "Bader_charge_e": -0.23, "spin": 0.73}], "moving_O's_metals": "In at 2.39 Å (4 O)", "atoms_within_3.5_Å_of_the_moving_O_xyz": "O 0.00 0.00 0.00; O 0.90 -0.84 0.23; In 0.37 -0.41 -2.33; O 1.55 1.92 -0.19; O -1.60 -0.21 -1.89; O 0.10 -0.79 2.37; Zn -1.58 -1.30 1.71; Zn 0.23 2.43 1.10; In 3.02 0.34 -0.09; O 2.37 -0.29 -1.95; O 0.04 -2.52 -1.85; O -1.80 -2.62 0.25; Ga -1.99 -2.00 -1.49; O -3.04 -0.02 1.48; O -0.57 1.98 2.77", "imaginary_wavenumber_cm⁻¹": 73}, "end": {"it_is": "a triplet O₂ molecule", "bonds": ["O–O at 1.220 Å"], "its_anions": [{"atom": "O", "its_metals_(and_how_many_O_each_has)": "none", "Bader_charge_e": -0.14, "spin": 0.82}, {"atom": "O", "its_metals_(and_how_many_O_each_has)": "Zn at 2.35 Å (3 O)", "Bader_charge_e": -0.07, "spin": 0.9}]}, "end_over_the_start_eV": {"r²SCAN": 0.72, "HSE06": 0.84, "DD-PBE0": 0.86, "HISS": 0.91, "HSE06, relaxed": 0.82}, "barrier_eV": {"r²SCAN": 2.47, "HSE06": 2.7, "DD-PBE0": 2.74, "HISS": 2.82, "HSE06, relaxed": 2.59}, "barrier's_range_across_methods": {"eV": 0.34, "percent_of_their_mean": 13}, "zero-point_change_eV": 0.03, "rates": {"100 °C": {"prefactor_THz": 7.6, "log10_of_the_rate_per_second": {"r²SCAN": -20.5, "HSE06": -23.7, "DD-PBE0": -24.2, "HISS": -25.1, "HSE06, relaxed": -22.1}, "range_in_decades": 4.6}, "250 °C": {"prefactor_THz": 8.7, "log10_of_the_rate_per_second": {"r²SCAN": -10.9, "HSE06": -13.1, "DD-PBE0": -13.5, "HISS": -14.2, "HSE06, relaxed": -12.0}, "range_in_decades": 3.3}, "400 °C": {"prefactor_THz": 9.1, "log10_of_the_rate_per_second": {"r²SCAN": -5.5, "HSE06": -7.3, "DD-PBE0": -7.6, "HISS": -8.1, "HSE06, relaxed": -6.4}, "range_in_decades": 2.6}}, "notes": ["Much of the cell rearranges on the way, so its barrier and prefactor may depend strongly on the cell's size."]}], "notes": ["r²SCAN's search found a way at about 1.09 eV on which its charge or spin doesn't stay in place, and which isn't counted.", "In r²SCAN, HSE06, DD-PBE0, HISS and relaxed HSE06, another charge's lowest form lies under the top of every hop that was found, so it may sooner change its charge in a film that has free electrons. Doing so in place may take more."]}], "note_on_the_runs": "A run of rough relaxations has up to four, with the time of all and the steps of the longest.", "run_times": ["rough r²SCAN relaxations of a search, in our DFT code, 3 runs (156 atoms): 953 to 2,168 s each on 8 vCPUs (AMD EPYC, Intel Xeon).", "rough r²SCAN bands, with their saddles and descents, in our DFT code, 16 runs (156 atoms): 336 to 9,183 s each on 8 vCPUs (AMD EPYC, AMD EPYC 9755, Intel Xeon).", "r²SCAN saddle search and single point, in our DFT code (156 atoms): 372 s on 16 vCPUs (AMD EPYC).", "single points in HSE06, DD-PBE0, HISS, with the search for lower states, in our DFT code, 2 runs (156 atoms): 218 to 250 s each on one H100.", "HSE06 saddle search and single point, in our DFT code (156 atoms): 143 s on one H100.", "r²SCAN relaxation and single point, in our DFT code (156 atoms): 506 s on 16 vCPUs (Intel Xeon).", "HSE06 relaxation and single point, in our DFT code (156 atoms): 70 s on one H100.", "the whole cell's rough r²SCAN force constants, by finite differences, in our DFT code, 2 runs (156 atoms): 248 to 251 s each on one H100."]}